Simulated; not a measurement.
{"property": "how strain changes a point defect's energies", "host": "wurtzite GaN", "formula": "GaN", "defect": "Li on a site of Ga paired with O on a site of N", "symbol": "Li_Ga–O_N", "method": "Plane-wave PAW DFT, in a supercell of 300 sites with one k-point at Γ, Gaussian smearing of 0.01 eV and no symmetry, at 0 K and without vibrations, dispersion or spin–orbit coupling. Each charge starts from its own lowest site, structure and spin, which a search of many sites, rebonded shapes and random moves had found in r²SCAN and HSE06, without strain and with an older build. HSE06 relaxed the atoms to 0.005 eV/Å without strain, and to 0.01 at each strain of the series. DD-r²SCAN, r²SCAN and HSEsol each moved the atoms again, without strain. Each method has its own lattice and elastic constants, and its cutoff's middle is 510 eV in HSE06, 570 eV in DD-r²SCAN, 570 eV in r²SCAN and 570 eV in HSEsol. DD-r²SCAN is a dielectric-dependent global hybrid on r²SCAN, whose 18.4% of exact exchange is the inverse of r²SCAN's optical permittivity. G₀W₀ gives only the slope of the host's gap, on r²SCAN's orbitals and lattice and among 6×6×2 k-points, and warned that its gap or screening isn't converged. Each relaxed cell was searched for lower electronic states, with an open shell's net spin held. A strained one starts from the unstrained structure and magnetic order, so another form may come lower under strain. Dipoles come from the stress less the perfect supercell's, averaged over the defect's own symmetry. Charged formation energies have Kumagai and Oba's correction, with r²SCAN's static permittivity and its slope in the strain. Their dipoles take the band edge's own slope, in place of the program's estimated offset.", "known_error": "Against measurements, and as a share of their mean size, HSE06 missed the volumes of 12 dopants in Si, Ge, GaAs and diamond by 20% on average, the pressure shifts of 16 levels in Si, Ge, GaAs and InP by 19%, and the traceless dipoles of 6 defects in Si and diamond by 26%, with every clear sign right. Most of those levels' shifts are largely the band's own. No other host was checked, and so no oxide or nitride.", "definitions": "Strain and stress are positive in tension. The conventional cell's a lies along x and its b in the plane of x and y, and tensors are listed as xx, yy, zz, yz, xz and xy. The elastic dipole is minus the formation energy's slope in the strain, with the atoms' chemical potentials fixed. The relaxation volume is that energy's slope in the pressure, where 1 Å³ is 6.24 meV/GPa. It's the crystal's change of volume at a fixed number of sites. An atom's listed neighbours are only its nearest, and may leave out bonds that are over about a tenth longer. A charged defect's values depend on where its electrons go, and have the Fermi level tied to the valence band's top unless they name the conduction band. Where a strain splits either edge, dipoles and slopes take its mean, while the series takes the highest valence state and the lowest conduction one. Under biaxial strain the crystal is a film on the named plane with a free face, and under uniaxial stress a bar along the named direction with free sides, both by linear elasticity. Slopes are for the printed orientation under each equivalent plane or direction. The series takes at each sign the one that lowers the energy most, as if the defect could turn. Each charge is oriented and turned by itself, so the difference of two charges' printed slopes needn't be a level's. The values hold only for the printed form and its copies under the host's symmetry. Any form on an unlike site or along an unlike bond (basal instead of along c, or the reverse) wasn't strained, though it can lie close in energy and have slopes of the other sign.", "notes": ["r²SCAN has no value for the charge +1, since its spin was shared out differently."], "host_crystal": {"space_group": "P6_3mc", "a_b_c_Å": {"HSE06": [3.185, 3.185, 5.178], "DD-r²SCAN": [3.171, 3.171, 5.157], "r²SCAN": [3.184, 3.184, 5.184], "HSEsol": [3.162, 3.162, 5.143]}, "volume_per_atom_Å3": {"HSE06": 11.37, "DD-r²SCAN": 11.23, "r²SCAN": 11.38, "HSEsol": 11.13}, "bulk_modulus_GPa": {"HSE06": 199, "DD-r²SCAN": 209, "r²SCAN": 196, "HSEsol": 210}, "elastic_constants_in_HSE06_GPa": {"C11": 368, "C12": 134, "C13": 96, "C33": 402, "C44": 101, "C66": 117}, "band_gap_eV": {"HSE06": 3.22, "DD-r²SCAN": 3.81, "r²SCAN": 2.37, "HSEsol": 3.33}, "gap_under_pressure_meV_per_GPa": {"HSE06": 38.6, "DD-r²SCAN": 37.6, "r²SCAN": 35.7, "HSEsol": 36.7, "G₀W₀": 46.2}, "dipole_to_add_per_unit_charge_for_the_conduction_band_in_HSE06_eV": [5.9, 5.9, 11.2, 0.0, 0.0, 0.0]}, "states": [{"charge": 1, "net_spin_μB": 2, "structure_in_HSE06": {"point_group_within_0.04_Å": "1", "in_words": "One O has 1 Li at 1.92 Å and 3 Ga at 1.95 to 1.98 Å, and lies on a site of N, which in the perfect crystal has 4 neighbours at a mean 1.95 Å. One Li has 1 O at 1.92 Å, 1 N at 1.94 Å and 1 N at 2.22 Å, and lies 0.21 Å from a site of Ga, which in the perfect crystal has 4 neighbours at a mean 1.95 Å. The largest moments, in μB, are 0.68 on N and 0.66 on N.", "nearest_atoms_Å": ["O 0.04 -0.92 -0.26", "Li -0.04 0.92 0.26", "N -1.58 1.99 -0.21", "Ga 1.66 -1.77 0.42", "Ga -1.61 -1.75 0.41", "Ga 0.03 -0.81 -2.24", "N 1.78 2.07 -0.28", "N 0.03 1.05 2.58"]}, "Bader_charges_and_volumes_in_HSE06": "O -1.40 e and 14.1 Å³; Li +0.89 e and 3.3 Å³; the perfect host's Ga +1.69 e and 9.1 Å³; the perfect host's N -1.69 e and 13.7 Å³", "elastic_dipole_eV": {"HSE06": [3.8, 7.9, 0.7, 0.9, -0.6, -0.6], "DD-r²SCAN": [4.1, 8.1, 0.7, 0.9, -0.6, -0.6], "HSEsol": [2.9, 7.9, -0.1, 1.1, -0.6, -0.5]}, "relaxation_volume_Å3": {"HSE06": 3.3, "DD-r²SCAN": 3.3, "HSEsol": 2.7}, "relaxation_volume_with_the_Fermi_level_at_the_conduction_band_Å3": {"HSE06": 9.5, "DD-r²SCAN": 9.3, "HSEsol": 8.6}, "slopes_of_the_formation_energy": {"meV_per_%_of_biaxial_strain": {"(0 0 1)": {"HSE06": -113, "DD-r²SCAN": -119, "HSEsol": -109}}, "meV_per_%_of_strain_under_uniaxial_stress": {"[1 0 0]": {"HSE06": -11, "DD-r²SCAN": -13, "HSEsol": -3}, "[1 1 0]": {"HSE06": -45, "DD-r²SCAN": -47, "HSEsol": -47}, "[0 1 0]": {"HSE06": -59, "DD-r²SCAN": -60, "HSEsol": -59}}}}, {"charge": 0, "net_spin_μB": 1, "structure_in_HSE06": {"point_group_within_0.04_Å": "m", "in_words": "One O has 3 Ga at 1.95 to 1.97 Å and 1 Li at 2.01 Å, and lies on a site of N, which in the perfect crystal has 4 neighbours at a mean 1.95 Å. One Li has 2 N at 1.94 Å and 1 O at 2.01 Å, and lies 0.24 Å from a site of Ga, which in the perfect crystal has 4 neighbours at a mean 1.95 Å. The largest moments, in μB, are 0.70 on N.", "nearest_atoms_Å": ["Li 0.85 0.49 0.22", "O -0.85 -0.49 -0.22", "N 2.50 -0.46 -0.17", "N 0.85 2.39 -0.17", "Ga -0.74 -2.31 0.46", "Ga -2.37 0.52 0.46", "Ga -0.74 -0.43 -2.18", "N 0.86 0.50 2.66"]}, "Bader_charges_and_volumes_in_HSE06": "O -1.39 e and 14.1 Å³; Li +0.88 e and 3.1 Å³", "elastic_dipole_eV": {"HSE06": [3.5, 3.4, -0.3, 0.5, 0.9, 0.1], "DD-r²SCAN": [3.6, 3.4, -0.5, 0.5, 0.9, 0.1], "r²SCAN": [2.6, 2.6, -2.4, 0.7, 1.2, 0.0], "HSEsol": [3.4, 3.3, -0.8, 0.6, 1.0, 0.1]}, "relaxation_volume_Å3": {"HSE06": 1.8, "DD-r²SCAN": 1.6, "r²SCAN": 0.7, "HSEsol": 1.5}, "slopes_of_the_formation_energy": {"meV_per_%_of_biaxial_strain": {"(0 0 1)": {"HSE06": -71, "DD-r²SCAN": -72, "r²SCAN": -63, "HSEsol": -72}}, "meV_per_%_of_strain_under_uniaxial_stress": {"[1 0 0], [1 1 0]": {"HSE06": -25, "DD-r²SCAN": -25, "r²SCAN": -22, "HSEsol": -25}, "[0 1 0]": {"HSE06": -23, "DD-r²SCAN": -23, "r²SCAN": -21, "HSEsol": -22}}}}, {"charge": -1, "net_spin_μB": 0, "structure_in_HSE06": {"point_group_within_0.1_Å": "m", "in_words": "One O has 3 Ga at 1.93 to 1.95 Å and 1 Li at 2.16 Å, and lies 0.16 Å from a site of N, which in the perfect crystal has 4 neighbours at a mean 1.95 Å. One Li has 3 N at 2.00 to 2.02 Å and 1 O at 2.16 Å, and lies on a site of Ga, which in the perfect crystal has 4 neighbours at a mean 1.95 Å.", "nearest_atoms_Å": ["Li 0.88 0.51 0.35", "O -0.88 -0.51 -0.35", "Ga -0.75 -2.31 0.35", "Ga -2.38 0.50 0.35", "Ga -0.75 -0.43 -2.29", "N 2.49 -0.47 -0.32", "N 0.83 2.40 -0.32", "N 0.83 0.48 2.37"]}, "Bader_charges_and_volumes_in_HSE06": "O -1.38 e and 14.0 Å³; Li +0.87 e and 3.0 Å³", "elastic_dipole_eV": {"HSE06": [0.3, -0.1, 1.3, 0.1, 0.2, 0.3], "DD-r²SCAN": [0.1, -0.3, 1.2, 0.1, 0.2, 0.3], "r²SCAN": [-0.3, -0.6, 1.1, 0.1, 0.2, 0.3], "HSEsol": [0.1, -0.3, 1.2, 0.1, 0.2, 0.4]}, "relaxation_volume_Å3": {"HSE06": 0.4, "DD-r²SCAN": 0.3, "r²SCAN": 0.0, "HSEsol": 0.2}, "relaxation_volume_with_the_Fermi_level_at_the_conduction_band_Å3": {"HSE06": -5.8, "DD-r²SCAN": -5.8, "r²SCAN": -5.7, "HSEsol": -5.6}, "slopes_of_the_formation_energy": {"meV_per_%_of_biaxial_strain": {"(0 0 1)": {"HSE06": 4, "DD-r²SCAN": 8, "r²SCAN": 14, "HSEsol": 9}}, "meV_per_%_of_strain_under_uniaxial_stress": {"[1 0 0], [1 1 0]": {"HSE06": -1, "DD-r²SCAN": 0, "r²SCAN": 3, "HSEsol": 0}, "[0 1 0]": {"HSE06": 7, "DD-r²SCAN": 8, "r²SCAN": 9, "HSEsol": 8}}}}], "levels": [{"transition": "(+1/0)", "above_the_valence_band_eV": {"HSE06": 0.18, "DD-r²SCAN": 0.43, "HSEsol": 0.13}, "growth_of_its_distance_from_the_valence_band_meV_per_GPa": {"HSE06": -10, "DD-r²SCAN": -10, "HSEsol": -8}, "growth_of_its_distance_from_the_conduction_band_meV_per_GPa": {"HSE06": 48, "DD-r²SCAN": 48, "HSEsol": 44}}, {"transition": "(0/-1)", "above_the_valence_band_eV": {"HSE06": 0.74, "DD-r²SCAN": 1.0, "r²SCAN": 0.3, "HSEsol": 0.67}, "growth_of_its_distance_from_the_valence_band_meV_per_GPa": {"HSE06": -8, "DD-r²SCAN": -9, "r²SCAN": -4, "HSEsol": -8}, "growth_of_its_distance_from_the_conduction_band_meV_per_GPa": {"HSE06": 47, "DD-r²SCAN": 46, "r²SCAN": 40, "HSEsol": 45}}], "agreement_of_the_methods": "Each of the defect's volumes and slopes has 3 to 4 methods. Of the 17 that aren't close to zero, they agree on every sign, and their range is a median 15% of the largest size. They agree on the order of the charges' volumes.", "series_in_HSE06": {"hydrostatic_pressure": {"volume_change_%": [-1.5, 0.0, 1.5], "pressure_GPa": [3.09, 0.0, -2.88], "band_gap_eV": [3.341, 3.225, 3.11], "charge_+1": {"change_in_formation_energy_meV": [55, 0, -66], "the_same_at_the_conduction_band_meV": [171, 0, -181], "mean_distance_from_O_to_its_1_nearest_Li_Å": [1.902, 1.916, 1.924], "mean_distance_from_Li_to_its_1_nearest_O_Å": [1.902, 1.916, 1.924]}, "charge_0": {"change_in_formation_energy_meV": [28, 0, -38], "mean_distance_from_O_to_its_3_nearest_Ga_Å": [1.945, 1.954, 1.963], "mean_distance_from_Li_to_its_2_nearest_N_Å": [1.93, 1.944, 1.957]}, "charge_-1": {"change_in_formation_energy_meV": [2, 0, -12], "mean_distance_from_O_to_its_3_nearest_Ga_Å": [1.93, 1.938, 1.946], "mean_distance_from_Li_to_its_3_nearest_N_Å": [1.988, 2.006, 2.023]}, "(+1/0)_above_the_valence_band_eV": [0.158, 0.185, 0.212], "(0/-1)_above_the_valence_band_eV": [0.71, 0.735, 0.761]}, "biaxial_strain_on_(0 0 1)": {"strain_%": [-2.0, -1.0, 0.0, 1.0, 2.0], "stress_GPa": [-9.77, -4.71, 0.0, 4.37, 8.4], "volume_change_per_unit_strain": 1.52, "band_gap_eV": [3.321, 3.282, 3.225, 3.094, 2.944], "rise_of_the_valence_top_beyond_its_mean_slope_meV": [15, 4, 0, 62, 137], "charge_+1": {"change_in_formation_energy_meV": [186, 103, 0, -62, -134], "the_same_at_the_conduction_band_meV": [282, 160, 0, -193, -415], "mean_distance_from_O_to_its_1_nearest_Li_Å": [1.879, 1.897, 1.916, 1.932, 1.951], "mean_distance_from_Li_to_its_1_nearest_O_Å": [1.879, 1.897, 1.916, 1.932, 1.951]}, "charge_0": {"change_in_formation_energy_meV": [111, 63, 0, -78, -170], "mean_distance_from_O_to_its_3_nearest_Ga_Å": [1.938, 1.946, 1.954, 1.962, 1.969], "mean_distance_from_Li_to_its_2_nearest_N_Å": [1.902, 1.922, 1.944, 1.965, 1.989]}, "charge_-1": {"change_in_formation_energy_meV": [-64, -18, 0, -67, -166], "mean_distance_from_O_to_its_3_nearest_Ga_Å": [1.924, 1.931, 1.938, 1.944, 1.95], "mean_distance_from_Li_to_its_3_nearest_N_Å": [1.974, 1.99, 2.006, 2.021, 2.036]}, "(+1/0)_above_the_valence_band_eV": [0.11, 0.145, 0.185, 0.169, 0.149], "(0/-1)_above_the_valence_band_eV": [0.56, 0.654, 0.735, 0.746, 0.739]}, "uniaxial_stress_along_[1 0 0]_unless_another_is_named": {"strain_%": [-1.0, 0.0, 1.0], "stress_GPa": [-3.15, 0.0, 3.02], "volume_change_per_unit_strain": 0.52, "band_gap_eV": [3.206, 3.225, 3.166], "rise_of_the_valence_top_beyond_its_mean_slope_meV": [39, 0, 36], "charge_+1": {"direction": ["[1 0 0]", null, "[0 1 0]"], "change_in_formation_energy_meV": [41, 0, -26], "the_same_at_the_conduction_band_meV": [22, 0, -85], "mean_distance_from_O_to_its_1_nearest_Li_Å": [1.912, 1.916, 1.926], "mean_distance_from_Li_to_its_1_nearest_O_Å": [1.912, 1.916, 1.926]}, "charge_0": {"direction": ["[0 1 0]", null, "[1 0 0]"], "change_in_formation_energy_meV": [19, 0, -28], "mean_distance_from_O_to_its_3_nearest_Ga_Å": [1.949, 1.954, 1.956], "mean_distance_from_Li_to_its_2_nearest_N_Å": [1.934, 1.944, 1.95]}, "charge_-1": {"direction": ["[0 1 0]", null, "[1 0 0]"], "change_in_formation_energy_meV": [-49, 0, -40], "mean_distance_from_O_to_its_3_nearest_Ga_Å": [1.933, 1.938, 1.939], "mean_distance_from_Li_to_its_3_nearest_N_Å": [1.998, 2.006, 2.009]}, "(+1/0)_above_the_valence_band_eV": [0.163, 0.185, 0.183], "(0/-1)_above_the_valence_band_eV": [0.667, 0.735, 0.723]}}, "run_times": ["HSE06 relaxation and search for lower states of the perfect supercell, in the DFT code (300 atoms): 44 s on one H100.", "HSE06 relaxation and search for lower states, in the DFT code, 3 runs (300 atoms): 51 to 68 s each on one H100.", "HSE06 relaxations and searches for lower states under strain of the perfect supercell, in the DFT code, 4 runs (300 atoms): 83 to 145 s each on one H200.", "HSE06 relaxations and searches for lower states under strain, in the DFT code, 3 runs (300 atoms): 337 to 380 s each on one H100.", "DD-r²SCAN relaxation and search for lower states of the perfect supercell, in the DFT code (300 atoms): 58 s on one H200.", "DD-r²SCAN relaxation and search for lower states, in the DFT code, 3 runs (300 atoms): 71 to 82 s each on one H100.", "r²SCAN relaxation and search for lower states of the perfect supercell, in the DFT code (300 atoms): 103 s on 32 vCPUs (AMD EPYC).", "r²SCAN relaxation and search for lower states, in the DFT code, 3 runs (300 atoms): 159 to 329 s each on 32 vCPUs (AMD EPYC, Intel Xeon).", "HSEsol relaxation and search for lower states of the perfect supercell, in the DFT code (300 atoms): 53 s on one H200.", "HSEsol relaxation and search for lower states, in the DFT code, 3 runs (300 atoms): 66 to 75 s each on one H100."]}